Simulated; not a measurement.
{"formula": "BaV(BF4)F6", "space_group": "Pnma", "property": "lattice thermal conductivity", "of": {"temperature_K": 300}, "method": {"name": "harmonic phonons by finite displacements in r²SCAN", "program": "Our DFT code for the forces and phonopy 4.13 for the interpolation, with our own scripts for the force constants and sums", "known_error": "In our tests of r²SCAN, 11 of 136 crystals with a measured structure had an imaginary mode, and in 7 crystals whose lowest mode was at 20i to 73i cm⁻¹, VASP's lay within 9 cm⁻¹ of it."}, "notes": ["The remaining notes are on the crystal's structure and ground state.", "The gap of a halide in r²SCAN is typically 25 to 35% too narrow, by our tests."], "caution": "Some of these results are doubtful; see the notes after them.", "values": {"conductivity_W_per_m_K": null}, "structure": {"cell": {"a": 10.5, "b": 6.451, "c": 11.909}, "sites": [["Ba", "4c", 0.2372, 0.25, 0.1057], ["V", "4c", 0.4848, 0.25, 0.7953], ["B", "4c", 0.3575, 0.25, 0.4266], ["F", "4c", 0.0839, 0.25, 0.822], ["F", "4c", 0.3241, 0.25, 0.3128], ["F", "4c", 0.3871, 0.25, 0.9193], ["F", "4c", 0.4903, 0.25, 0.4361], ["F", "8d", 0.0804, 0.0528, 0.6408], ["F", "8d", 0.1145, 0.5549, 0.2348], ["F", "8d", 0.1924, 0.5737, 0.9785]], "relaxed_in": "r²SCAN", "starting_structure": "a guess, made by putting other elements into another crystal's structure, and relaxing or resizing it with learned potentials"}, "ground_state": {"method": "r²SCAN", "program": "our DFT code", "energy_above_hull_meV_per_atom": 0, "magnetic_order": "none"}, "notes_on_the_results": {"notes": ["No conductivity was calculated, since the Boltzmann equation needs every phonon to be real.", "There are imaginary modes at 8 of the 8 wavevectors that were calculated. The lowest calculated mode is 35i cm⁻¹ at Γ. It has 99% of its kinetic energy on F. F moves furthest. So the crystal would distort at 0 K, unless zero-point motion prevents it. Heat can make such a structure stable, which harmonic phonons can't show."]}, "run_times": {"this_property": ["Our DFT code, r²SCAN single point, 196 runs: from 16 s (52 atoms, 32 k-points) to 3.9 min (104 atoms, 16 k-points) on 16 vCPUs, summing to 4.6 h.", "Our DFT code, r²SCAN DFPT permittivity and Born charges with their ground state (52 atoms, 12 k-points, further k-points of its own for the field's response): 66 s on 16 vCPUs (Intel Xeon).", "phonopy, phonon spectrum and thermal properties from given force constants (52 atoms): 37 s on 4 vCPUs (Intel Xeon).", "phonopy, phonon density of states from given force constants (52 atoms): 3 s on 4 vCPUs (Intel Xeon).", "Together these used 74 vCPU-hours."]}}